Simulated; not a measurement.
{"material": "Fm-3m InTe(100) on P6₃/mmc LiO(10-12)", "family": "metals on semiconductors and insulators", "design": {"substrate": "LiO", "film": "InTe", "fit": 1}, "method": "One abrupt interface between two stoichiometric slabs in vacuum, at 0 K, with the film strained to the substrate. Indices are on the axes of each space group's standard setting. Each crystal was relaxed beforehand in r²SCAN+rVV10 in VASP. The learned potential PET-MAD ranked its faces and endings, and with D3 chose the arrangement, and but for magnetic metals and some other magnets set the film's thinning and inner displacements and each slab's far face, which DFT holds as they are. r²SCAN+rVV10 in our DFT code (PAW, 480 eV, dipole correction) relaxed up to 6 Å on each side of the interface, and the same atoms of each slab alone, for up to three pairs of endings. The values are those of the pair with the highest work of separation less the cost of its two cuts, which is the potential's less what the bare slabs gain in DFT. Band edges are those of the unstrained bulk crystals in HSE06, plus any spin–orbit shift from r²SCAN in VASP, lined up by the atoms' potentials in each slab's middle, and followed to the interface along any field there.", "check_against_measurements": {"summary": "The barriers were compared with published measurements on 249 pairs, whatever face was measured and with a pair's two barriers related by its measured gap, and were 0.45 eV off for electrons and 0.53 for holes (root mean square), with the largest misses on wide gaps. Their differences between two substrates under one metal beat predicting none, though for electrons only narrowly without the gaps of over 5 eV, but those between two metals on one substrate didn't: they were 0.44 eV off against 0.38, though 70% of those measured at 0.2 eV or more had the right sign. The works were compared with those of 62 pairs, mostly from liquid drops on ceramics or glass and then raised by 28% (the median by which the solid metals' calculated surface energies exceed their liquids' measured surface tensions), and were 0.76 J/m² too high on average, most of all on nitrides, SiC and diamond, and their differences were worse than predicting none (1.04 against 0.54 J/m²). The dipole is unchecked. Where two metals' barriers were calculated to differ by 0.65 eV or more, the measured difference was typically a third of that, so a ranking of metals is the calculation's, and may not hold in real contacts. The 25 electron barriers that were calculated at 0.6 eV or less, with 1.5 eV or more for holes, were 0.5 eV too low on average. About a fifth of the library was added after this comparison: most of its magnets, ordered alloys and semimetals, every crystal of over 24 atoms, and those with Pr, Nd or a noble gas. Eleven electron barriers with those metals, seven of them Cr's, were then 0.77 eV off, or 0.43 without Cr on BN, which was 2.2 eV too low. Three more were stopped unfinished.", "properties": {"electron barrier": {"bar": "missed, with an error in a change of substrate of 0.63 eV, against a bar of 0.40 and 1.31 for predicting no change", "least_change_taken_as_resolved": "0.65 eV"}, "hole barrier": {"bar": "missed, with an error in a change of substrate of 0.80 eV, against a bar of 0.40 and 1.71 for predicting no change", "least_change_taken_as_resolved": "0.8 eV"}}, "failed": {"a barrier's change between two metals on one substrate": "an error of 0.44 eV, against a bar of 0.40 and 0.38 for predicting no change", "work of separation": "an error in a change of 1.04 J/m², against a bar of 0.45 and 0.54 for predicting no change"}}, "known_limit": "Against measurements of liquid metals on crystals with a gap, this method's works of separation did worse than predicting no change. They are those of ideal, clean faces, and can be many times the measured ones, above all on diamond, SiC and nitrides.", "warnings": ["Nothing tests how far the two crystals would react in time, or whether this interface could be grown. Other faces, endings or oxygen contents can give very different values."], "substrate": {"formula": "LiO", "space_group": "P6_3/mmc", "lattice_lengths_A": [3.1, 3.1, 7.562], "face": "(10-12)", "cells_in_the_ending": 1, "outer_planes_before_relaxing": "O, LiO at 0.6 Å, Li₂O at 0.8 Å, Li at 1.2 Å", "on_the_relaxed_bare_face": "each element's outermost atom lies at a depth of 0.0 Å for O and 0.2 Å for Li", "hse06_gap_eV": 4.36, "r2scan_rvv10_gap_without_spin_orbit_coupling_eV": 2.72, "spin_orbit_coupling_included": false, "bare_ionisation_energy_eV": 6.34, "bare_electron_affinity_eV": 1.98}, "film": {"formula": "InTe", "space_group": "Fm-3m", "lattice_lengths_A": [6.197, 6.197, 6.197], "face": "(100)", "cells_in_the_ending": 1, "outer_planes_before_relaxing": "InTe, InTe at 3.1 Å", "on_the_relaxed_bare_face": "each element's outermost atom lies at a depth of 0.0 Å for Te and 0.3 Å for In", "note": "The lattice lengths are the unstrained crystal's, and the bare levels the strained film's.", "bare_work_function_eV": 4.43}, "fit": "3 cells of InTe(100) on 2 of LiO(10-12), with [001] along [1-210], in 57.5 Å² and 152 atoms; the film is strained by +0.1% and −0.2% in the plane and +0.3% along its normal", "values": {"electron_barrier_eV": 1.59, "hole_barrier_eV": 2.77, "work_of_separation_J_per_m2": 0.68, "shortest_distance_across_A": 2.3, "interface_dipole_eV": 0.86}, "standard_errors": {}, "definitions": {"electron_barrier_eV": "The substrate's conduction edge less the Fermi level.", "hole_barrier_eV": "The Fermi level less the substrate's valence edge.", "work_of_separation_J_per_m2": "The energy to part the interface into two relaxed slabs, with the film still strained.", "shortest_distance_across_A": "The shortest distance between an atom of the substrate and one of the film.", "interface_dipole_eV": "How far joining raises the film's levels against the substrate's, from where a common vacuum level puts them."}, "search": ["the learned potential PET-MAD, with D3's dispersion, relaxed 32 placings of 2 pairs of endings, and has a work of separation of 0.80 J/m² for this one", "LiO ends, before relaxing and in one cell of its face, in O, LiO at 0.6 Å, Li₂O at 0.8 Å, Li at 1.2 Å", "InTe ends, before relaxing and in one cell of its face, in InTe, InTe at 3.1 Å"], "other_endings": ["in the same DFT with LiO ending in LiO, Li at 0.4 Å, O at 1.2 Å, O at 1.7 Å (the cut goes through a plane of Li₂O₂, and leaves it partly filled, with LiO), which ranks 0.31 J/m² behind: electron barrier 2.97 eV, hole barrier 1.39 eV, dipole +1.06 eV and work of separation 0.41 J/m², with a bare ionisation energy of 4.75 eV for LiO and In–O nearest across (its joined cell's furthest atom, of Li, moved 0.42 Å; less sure, for a field in a slab)"], "bonding": "shortest distance across 2.30 Å (In–O, the film's atom first); contacts within 1.17 times their covalent radii and 0.7 Å of both atoms' shortest: In–O 3.5 per nm² at 2.30 Å, Te–Li 3.5 per nm² at 2.76–3.08 Å, In–Li 1.7 per nm² at 3.05 Å", "structure": {"cell_A": [[-6.201, 0.0, 0.0], [-3.1, -9.275, 0.0], [0.0, 0.0, 43.2]], "symbols": "O Li O Li Li O Li O O Li O Li Li O Li O O Li O Li Li O Li O O Li O Li Li O Li O O Li O Li Li O Li O O Li O Li Li O Li O O Li O Li Li O Li O O Li O Li Li O Li O O Li O Li Li O Li O O Li O Li Li O Li O O Li O Li Li O Li O O Li O Li Li O Li O O Li O Li Li O Li O O Li O Li Li O Li O O Li O Li Li O Li O O Li O Li Li O Li O In Te In Te In Te In Te In Te In Te In Te In Te In Te In Te In Te In Te", "substrate_atoms": 128, "positions_from_the_learned_potential_A": [[-3.1, -8.12, 7.31], [-4.64, -4.01, 7.54], [-6.19, -3.04, 7.8], [-4.66, -1.4, 7.96], [-3.1, -6.48, 8.23], [-3.1, -0.16, 8.07], [-4.65, -8.33, 8.19], [-6.19, -4.37, 8.57], [-4.65, -6.6, 9.4], [-3.1, -2.64, 9.71], [-4.65, -1.52, 10.05], [-3.11, -0.05, 10.08], [-4.65, -4.73, 10.17], [-4.65, -7.88, 10.22], [-6.2, -6.79, 10.57], [-4.65, -2.79, 10.9], [-3.1, -5.08, 11.51], [-4.65, -1.08, 11.94], [-6.2, -9.21, 12.22], [-4.65, -7.77, 12.3], [-3.1, -3.14, 12.3], [-3.1, -6.34, 12.38], [-4.65, -5.2, 12.67], [-6.2, -1.19, 13.11], [-4.65, -3.53, 13.68], [-3.1, -8.8, 14.13], [-4.65, -7.65, 14.41], [-3.1, -6.22, 14.49], [-4.65, -1.58, 14.49], [-4.65, -4.79, 14.57], [-6.2, -3.64, 14.86], [-4.65, -8.91, 15.3], [-3.1, -1.98, 15.87], [-4.65, -7.24, 16.32], [-6.2, -6.1, 16.6], [-4.65, -4.66, 16.68], [-3.1, -0.03, 16.68], [-3.1, -3.23, 16.76], [-4.65, -2.09, 17.05], [-6.2, -7.35, 17.49], [-4.65, -0.42, 18.06], [-3.1, -5.69, 18.51], [-4.65, -4.54, 18.79], [-3.1, -3.11, 18.87], [-4.65, -7.75, 18.87], [-4.65, -1.68, 18.95], [-6.2, -0.53, 19.24], [-4.66, -5.79, 19.69], [-3.1, -8.12, 20.26], [-4.67, -4.1, 20.63], [-6.2, -2.98, 21.03], [-4.68, -1.52, 21.03], [-3.1, -6.16, 21.03], [-3.1, -0.11, 21.11], [-4.66, -8.23, 21.4], [-6.21, -4.23, 21.91], [-4.65, -6.51, 22.51], [-3.08, -2.5, 22.73], [-4.62, -1.39, 23.12], [-3.1, -0.05, 23.13], [-4.61, -4.52, 23.01], [-4.65, -7.85, 23.26], [-6.21, -6.93, 23.74], [-4.52, -2.7, 23.89], [-6.2, -8.12, 7.31], [-1.54, -4.01, 7.54], [-3.09, -3.04, 7.8], [-1.56, -1.4, 7.96], [-6.2, -6.48, 8.23], [-6.2, -0.16, 8.07], [-7.75, -8.33, 8.19], [-3.09, -4.37, 8.57], [-7.75, -6.6, 9.4], [-6.2, -2.64, 9.71], [-1.55, -1.52, 10.05], [-6.21, -0.05, 10.08], [-7.75, -4.73, 10.17], [-7.75, -7.88, 10.22], [-3.1, -6.79, 10.57], [-1.55, -2.79, 10.9], [-6.2, -5.08, 11.51], [-1.55, -1.08, 11.94], [-3.1, -9.21, 12.22], [-7.75, -7.77, 12.3], [-6.2, -3.14, 12.3], [-6.2, -6.34, 12.38], [-7.75, -5.2, 12.67], [-3.1, -1.19, 13.11], [-1.55, -3.53, 13.68], [-6.2, -8.8, 14.13], [-7.75, -7.65, 14.41], [-6.2, -6.22, 14.49], [-1.55, -1.58, 14.49], [-7.75, -4.79, 14.57], [-3.1, -3.64, 14.86], [-7.75, -8.91, 15.3], [-6.2, -1.98, 15.87], [-7.75, -7.24, 16.32], [-3.1, -6.1, 16.6], [-7.75, -4.66, 16.68], [-6.2, -0.03, 16.68], [-6.2, -3.23, 16.76], [-1.55, -2.09, 17.05], [-3.1, -7.35, 17.49], [-1.55, -0.42, 18.06], [-6.2, -5.69, 18.51], [-1.55, -4.54, 18.79], [-6.2, -3.11, 18.87], [-7.75, -7.75, 18.87], [-1.55, -1.68, 18.95], [-3.1, -0.53, 19.24], [-7.75, -5.79, 19.68], [-6.2, -8.11, 20.26], [-1.53, -4.11, 20.64], [-3.1, -3.0, 20.94], [-1.52, -1.53, 21.02], [-6.2, -6.18, 21.08], [-6.2, -0.12, 21.11], [-7.75, -8.23, 21.4], [-3.09, -4.26, 21.8], [-7.74, -6.54, 22.52], [-6.21, -2.52, 23.03], [-1.57, -1.38, 23.13], [-6.22, -0.06, 23.12], [-1.6, -4.53, 23.07], [-7.76, -7.87, 23.28], [-3.11, -6.86, 23.66], [-1.67, -2.64, 23.97], [-5.87, -8.7, 35.6], [-8.97, -8.7, 35.89], [-8.97, -8.7, 32.77], [-5.87, -8.7, 32.59], [-5.86, -8.78, 29.32], [-8.96, -8.7, 29.59], [-8.96, -8.65, 26.55], [-5.86, -8.88, 26.26], [-5.87, -2.52, 35.6], [-2.77, -2.52, 35.89], [-2.77, -2.52, 32.77], [-5.87, -2.52, 32.59], [-5.78, -2.51, 29.54], [-2.74, -2.51, 29.67], [-3.15, -2.45, 25.67], [-5.94, -2.45, 26.73], [-2.77, -5.61, 35.6], [-5.87, -5.61, 35.89], [-5.87, -5.61, 32.77], [-2.77, -5.61, 32.59], [-2.77, -5.56, 29.38], [-5.87, -5.65, 29.46], [-5.86, -5.46, 26.47], [-2.77, -5.34, 25.97]], "relaxed_positions_A": [[-3.1, -8.12, 7.31], [-4.64, -4.01, 7.54], [-6.19, -3.04, 7.8], [-4.66, -1.4, 7.96], [-3.1, -6.48, 8.23], [-3.1, -0.16, 8.07], [-4.65, -8.33, 8.19], [-6.19, -4.37, 8.57], [-4.65, -6.6, 9.4], [-3.1, -2.64, 9.71], [-4.65, -1.52, 10.05], [-3.11, -0.05, 10.08], [-4.65, -4.73, 10.17], [-4.65, -7.88, 10.22], [-6.2, -6.79, 10.57], [-4.65, -2.79, 10.9], [-3.1, -5.08, 11.51], [-4.65, -1.08, 11.94], [-6.2, -9.21, 12.22], [-4.65, -7.77, 12.3], [-3.1, -3.14, 12.3], [-3.1, -6.34, 12.38], [-4.65, -5.2, 12.67], [-6.2, -1.19, 13.11], [-4.65, -3.53, 13.68], [-3.1, -8.8, 14.13], [-4.65, -7.65, 14.41], [-3.1, -6.22, 14.49], [-4.65, -1.58, 14.49], [-4.65, -4.79, 14.57], [-6.2, -3.64, 14.86], [-4.65, -8.91, 15.3], [-3.1, -1.98, 15.87], [-4.65, -7.24, 16.32], [-6.2, -6.1, 16.6], [-4.65, -4.66, 16.68], [-3.1, -0.03, 16.68], [-3.1, -3.23, 16.76], [-4.65, -2.09, 17.05], [-6.2, -7.35, 17.49], [-4.65, -0.42, 18.06], [-3.1, -5.69, 18.51], [-4.65, -4.54, 18.79], [-3.1, -3.11, 18.87], [-4.65, -7.75, 18.87], [-4.65, -1.68, 18.95], [-6.2, -0.53, 19.24], [-4.65, -5.79, 19.68], [-3.1, -8.13, 20.27], [-4.67, -4.12, 20.66], [-6.2, -3.0, 21.04], [-4.68, -1.55, 21.07], [-3.09, -6.18, 21.08], [-3.09, -0.11, 21.11], [-4.65, -8.24, 21.42], [-6.2, -4.23, 21.94], [-4.64, -6.52, 22.52], [-3.08, -2.52, 22.77], [-4.62, -1.41, 23.12], [-3.09, -0.08, 23.19], [-4.59, -4.55, 23.1], [-4.64, -7.85, 23.28], [-6.19, -6.96, 23.83], [-4.51, -2.68, 23.94], [-6.2, -8.12, 7.31], [-1.54, -4.01, 7.54], [-3.09, -3.04, 7.8], [-1.56, -1.4, 7.96], [-6.2, -6.48, 8.23], [-6.2, -0.16, 8.07], [-7.75, -8.33, 8.19], [-3.09, -4.37, 8.57], [-7.75, -6.6, 9.4], [-6.2, -2.64, 9.71], [-1.55, -1.52, 10.05], [-6.21, -0.05, 10.08], [-7.75, -4.73, 10.17], [-7.75, -7.88, 10.22], [-3.1, -6.79, 10.57], [-1.55, -2.79, 10.9], [-6.2, -5.08, 11.51], [-1.55, -1.08, 11.94], [-3.1, -9.21, 12.22], [-7.75, -7.77, 12.3], [-6.2, -3.14, 12.3], [-6.2, -6.34, 12.38], [-7.75, -5.2, 12.67], [-3.1, -1.19, 13.11], [-1.55, -3.53, 13.68], [-6.2, -8.8, 14.13], [-7.75, -7.65, 14.41], [-6.2, -6.22, 14.49], [-1.55, -1.58, 14.49], [-7.75, -4.79, 14.57], [-3.1, -3.64, 14.86], [-7.75, -8.91, 15.3], [-6.2, -1.98, 15.87], [-7.75, -7.24, 16.32], [-3.1, -6.1, 16.6], [-7.75, -4.66, 16.68], [-6.2, -0.03, 16.68], [-6.2, -3.23, 16.76], [-1.55, -2.09, 17.05], [-3.1, -7.35, 17.49], [-1.55, -0.42, 18.06], [-6.2, -5.69, 18.51], [-1.55, -4.54, 18.79], [-6.2, -3.11, 18.87], [-7.75, -7.75, 18.87], [-1.55, -1.68, 18.95], [-3.1, -0.53, 19.24], [-7.74, -5.79, 19.68], [-6.19, -8.12, 20.26], [-1.52, -4.13, 20.67], [-3.09, -3.02, 20.95], [-1.51, -1.54, 21.07], [-6.19, -6.19, 21.14], [-6.2, -0.12, 21.12], [-7.74, -8.25, 21.42], [-3.09, -4.27, 21.82], [-7.73, -6.55, 22.52], [-6.2, -2.55, 23.09], [-1.56, -1.41, 23.13], [-6.2, -0.09, 23.19], [-1.6, -4.56, 23.14], [-7.74, -7.88, 23.29], [-3.09, -6.89, 23.71], [-1.67, -2.65, 24.0], [-5.95, -8.7, 35.7], [-9.05, -8.7, 35.99], [-9.04, -8.7, 32.88], [-5.94, -8.7, 32.69], [-5.96, -8.77, 29.42], [-9.06, -8.71, 29.6], [-9.1, -8.65, 26.59], [-6.01, -8.84, 26.26], [-5.95, -2.52, 35.7], [-2.85, -2.52, 35.99], [-2.84, -2.52, 32.88], [-5.94, -2.52, 32.69], [-5.89, -2.52, 29.58], [-2.83, -2.52, 29.69], [-3.13, -2.43, 25.76], [-6.02, -2.46, 26.72], [-2.85, -5.61, 35.7], [-5.95, -5.61, 35.99], [-5.94, -5.61, 32.88], [-2.84, -5.61, 32.69], [-2.85, -5.57, 29.56], [-5.96, -5.61, 29.47], [-5.97, -5.46, 26.48], [-2.87, -5.34, 25.98]], "largest_force_eV_per_A": 0.027}, "run_times": ["structure search with the learned potential PET-MAD and D3 (152 atoms): 328 s on 16 vCPUs (AMD EPYC).", "r²SCAN+rVV10 potentials and edges of a bulk crystal in our DFT code (8 atoms): 4 s on 16 vCPUs (AMD EPYC).", "HSE06 band edges of a bulk crystal in our DFT code (8 atoms): 3 s on 16 vCPUs (AMD EPYC).", "r²SCAN+rVV10 relaxation of a slab in our DFT code, 5 runs (24 to 152 atoms): 30 to 490 s each on 16 vCPUs (Intel Xeon).", "r²SCAN+rVV10 single point of a slab in our DFT code, 5 runs (24 to 152 atoms): 33 to 450 s each on 16 vCPUs (Intel Xeon)."]}